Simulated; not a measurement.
{"material": "P-4m2 HgCdTe₂(001) [zincblende (100)] on Fm-3m BaSe(100)", "family": "junctions of semiconductors and insulators", "design": {"substrate": "BaSe", "film": "HgCdTe2", "fit": 1}, "method": "One abrupt interface between two stoichiometric slabs in vacuum, at 0 K, with the film strained to the substrate. Indices are on the axes of each space group's standard setting. Each crystal was relaxed beforehand in r²SCAN+rVV10 in VASP. The learned potential PET-MAD ranked its faces and endings, and with D3 chose the arrangement, and but for magnetic metals and some other magnets set the film's thinning and inner displacements and each slab's far face, which DFT holds as they are. r²SCAN+rVV10 in our DFT code (PAW, 480 eV, dipole correction) relaxed up to 6 Å on each side of the interface, and the same atoms of each slab alone, for up to three pairs of endings. The values are those of the pair with the highest work of separation less the cost of its two cuts, which is the potential's less what the bare slabs gain in DFT. Band edges are those of the unstrained bulk crystals in HSE06, plus any spin–orbit shift from r²SCAN in VASP, lined up by the atoms' potentials in each slab's middle, and followed to the interface along any field there.", "check_against_measurements": {"summary": "The valence offsets were compared with published measurements on 103 pairs, whatever face was measured, and the conduction offsets on 40, many of them derived from measured gaps. They were 0.91 and 0.93 eV off (root mean square). Half of the valence offsets were within 0.38 eV, but 19 missed by over 1 eV, and the worst by 3.9 eV. Sorted afterwards, those with a face that is said to be made neutral by a partly filled plane, or with a warning of a field, did no better than predicting no change, and those with a gap of over 6 eV were about 1.2 eV off. The work and the dipole are unchecked. About a fifth of the library was added after this comparison: most of its magnets, ordered alloys and semimetals, every crystal of over 24 atoms, and those with Pr, Nd or a noble gas.", "properties": {"valence offset": {"bar": "missed, with a mean error in a change of 0.92 eV, against a bar of 0.35 and 1.76 for predicting no change", "least_change_taken_as_resolved": "0.95 eV"}, "conduction offset": {"bar": "missed, with a mean error in a change of 0.70 eV, against a bar of 0.35 and 1.42 for predicting no change", "least_change_taken_as_resolved": "0.95 eV"}}}, "warnings": ["Spin–orbit coupling may close or invert HgCdTe₂'s gap, which these edges don't allow for, so they may be out by a few tenths of an eV.", "Under this face, HgCdTe₂'s ordered cell has planes with unlike shares of Hg and Cd, where a random alloy's are alike. So its bare levels and the values belong to this ordering and ending, and needn't be the alloy's.", "HgCdTe₂ is a small ordered cell, which stands for a crystal whose mixed atoms are usually disordered. Its gap and band edges may differ from a random one's by a few tenths of an eV.", "Nothing tests how far the two crystals would react in time, or whether this interface could be grown. Other faces, endings or oxygen contents can give very different values."], "caution": "Some of these results are doubtful; see the notes after them.", "substrate": {"formula": "BaSe", "space_group": "Fm-3m", "lattice_lengths_A": [6.609, 6.609, 6.609], "face": "(100)", "cells_in_the_ending": 1, "outer_planes_before_relaxing": "BaSe, BaSe at 3.3 Å", "on_the_relaxed_bare_face": "each element's outermost atom lies at a depth of 0.0 Å for Se and 0.0 Å for Ba", "hse06_gap_eV": 2.67, "r2scan_rvv10_gap_without_spin_orbit_coupling_eV": 2.31, "spin_orbit_coupling_included": true, "bare_ionisation_energy_eV": 4.78, "bare_electron_affinity_eV": 2.11}, "film": {"formula": "HgCdTe2", "space_group": "P-4m2", "lattice_lengths_A": [4.609, 4.609, 6.555], "face": "(001)", "cells_in_the_ending": 2, "outer_planes_before_relaxing": "Hg, Te₂ at 1.6 Å", "on_the_relaxed_bare_face": "each element's outermost atom lies at a depth of 0.0 Å for Hg, 0.1 Å for Te and 1.8 Å for Cd", "note": "The lattice lengths are the unstrained crystal's, and the bare levels the strained film's.", "hse06_gap_eV": 0.43, "r2scan_rvv10_gap_without_spin_orbit_coupling_eV": 0.29, "spin_orbit_coupling_included": true, "bare_ionisation_energy_eV": 5.07, "bare_electron_affinity_eV": 4.64}, "fit": "2 cells of HgCdTe₂(001) on 2 of BaSe(100), with [110] along [001], in 43.7 Å² and 56 atoms; the film is strained by +1.4% and +1.4% in the plane and −2.1% along its normal", "values": {"valence_offset_eV": 0.68, "conduction_offset_eV": -1.55, "work_of_separation_J_per_m2": 0.45, "shortest_distance_across_A": 2.86, "interface_dipole_eV": 0.97, "alignment": "straddling (type I), with the lower conduction edge in HgCdTe₂ and the higher valence edge in HgCdTe₂"}, "standard_errors": {}, "definitions": {"valence_offset_eV": "The film's valence edge less the substrate's.", "conduction_offset_eV": "The film's conduction edge less the substrate's.", "work_of_separation_J_per_m2": "The energy to part the interface into two relaxed slabs, with the film still strained.", "shortest_distance_across_A": "The shortest distance between an atom of the substrate and one of the film.", "interface_dipole_eV": "How far joining raises the film's levels against the substrate's, from where a common vacuum level puts them."}, "search": ["the learned potential PET-MAD, with D3's dispersion, relaxed 32 placings, and has a work of separation of 0.47 J/m² for this one", "BaSe ends, before relaxing and in one cell of its face, in BaSe, BaSe at 3.3 Å", "HgCdTe₂(001) is made neutral by a partly filled outer plane, and ends, before relaxing and in 2 cells of its face, in Hg, Te₂ at 1.6 Å", "HgCdTe₂'s indices are on its ordered cell's axes, and its (001) is the (100) face of its parent zincblende"], "other_endings": [], "bonding": "shortest distance across 2.86 Å (Hg–Se, the film's atom first); contacts within 1.17 times their covalent radii and 0.7 Å of both atoms' shortest: Hg–Se 2.3 per nm² at 2.86 Å, Te–Ba 4.6 per nm² at 3.61 Å", "structure": {"cell_A": [[4.673, 4.673, 0.0], [-4.673, 4.673, 0.0], [0.0, 0.0, 56.0]], "symbols": "Ba Se Ba Se Ba Se Ba Se Ba Se Ba Se Ba Se Ba Se Ba Se Ba Se Ba Se Ba Se Hg Te Te Cd Cd Te Te Hg Hg Te Te Cd Cd Te Te Hg Hg Te Te Cd Cd Te Te Hg Hg Te Te Cd Cd Te Te Hg", "substrate_atoms": 24, "positions_from_the_learned_potential_A": [[2.34, 2.34, 6.73], [0.0, 0.01, 6.7], [0.0, 0.01, 9.96], [2.34, 2.34, 9.96], [2.34, 2.34, 13.28], [0.0, 0.0, 13.28], [0.0, 0.0, 16.58], [-2.34, 7.01, 16.58], [2.32, 2.34, 19.91], [0.0, 9.34, 19.88], [-0.01, 9.31, 23.2], [2.29, 2.34, 23.21], [-2.33, 2.34, 6.73], [0.0, 4.68, 6.7], [0.0, 4.68, 9.96], [-2.34, 2.34, 9.96], [2.34, 7.01, 13.28], [-0.0, 4.67, 13.28], [-0.0, 4.67, 16.58], [-2.34, 2.34, 16.58], [-2.33, 2.34, 19.89], [-0.0, 4.69, 19.88], [-0.02, 4.72, 23.2], [-2.27, 2.34, 23.07], [1.06, 7.02, 49.3], [-1.57, 7.03, 49.18], [-0.98, 2.35, 49.19], [3.4, 4.69, 47.52], [-1.27, 4.69, 47.52], [-3.61, 4.68, 45.92], [1.06, 4.7, 45.92], [1.06, 7.02, 44.3], [1.06, 2.35, 44.3], [-1.28, 7.02, 42.69], [-1.28, 2.35, 42.69], [3.4, 4.69, 41.09], [-1.28, 4.69, 41.09], [-3.61, 4.69, 39.49], [1.06, 4.69, 39.49], [1.06, 7.02, 37.88], [1.06, 2.35, 37.88], [-1.28, 7.02, 36.27], [-1.28, 2.35, 36.27], [3.4, 4.69, 34.67], [-1.28, 4.69, 34.67], [-3.61, 4.69, 33.07], [1.06, 4.69, 33.07], [1.06, 7.02, 31.46], [1.06, 2.35, 31.46], [-1.29, 7.02, 29.82], [-1.27, 2.34, 29.85], [3.49, 4.7, 28.26], [-1.19, 4.66, 28.27], [-3.56, 4.39, 26.6], [1.11, 4.98, 26.6], [1.3, 2.35, 26.05]], "relaxed_positions_A": [[2.34, 2.34, 6.73], [0.0, 0.01, 6.7], [0.0, 0.01, 9.96], [2.34, 2.34, 9.96], [2.34, 2.34, 13.28], [0.0, 0.0, 13.28], [0.0, 0.0, 16.58], [-2.34, 7.01, 16.58], [2.32, 2.34, 19.88], [0.0, 9.33, 19.9], [0.0, 9.31, 23.19], [2.3, 2.34, 23.23], [-2.33, 2.34, 6.73], [0.0, 4.68, 6.7], [0.0, 4.68, 9.96], [-2.34, 2.34, 9.96], [2.34, 7.01, 13.28], [0.0, 4.67, 13.28], [0.0, 4.67, 16.58], [-2.34, 2.34, 16.58], [-2.32, 2.34, 19.89], [0.0, 4.69, 19.89], [0.0, 4.72, 23.19], [-2.26, 2.34, 23.08], [1.05, 7.01, 49.29], [-1.58, 7.02, 49.17], [-0.99, 2.35, 49.18], [3.39, 4.68, 47.51], [-1.28, 4.68, 47.51], [-3.62, 4.67, 45.91], [1.05, 4.69, 45.91], [1.05, 7.02, 44.29], [1.05, 2.34, 44.29], [-1.29, 7.02, 42.68], [-1.29, 2.34, 42.68], [3.38, 4.68, 41.08], [-1.29, 4.68, 41.08], [-3.63, 4.68, 39.48], [1.05, 4.68, 39.48], [1.05, 7.02, 37.87], [1.05, 2.34, 37.87], [-1.29, 7.02, 36.26], [-1.29, 2.34, 36.26], [3.38, 4.68, 34.66], [-1.29, 4.68, 34.66], [-3.63, 4.68, 33.06], [1.05, 4.68, 33.06], [1.05, 7.02, 31.45], [1.05, 2.34, 31.45], [-1.3, 7.02, 29.83], [-1.28, 2.34, 29.86], [3.46, 4.7, 28.26], [-1.22, 4.66, 28.26], [-3.59, 4.41, 26.63], [1.09, 4.95, 26.62], [1.35, 2.34, 25.93]], "largest_force_eV_per_A": 0.032}, "notes_on_the_results": {"known_limit": "Our DFT code often warns that a k-mesh, which is shifted off Γ, lacks the crystal's symmetry. For 107 bulk crystals with that warning, the HSE06 gaps were within 0.1 eV of VASP's. Its effect on the slabs is untested. ", "warnings": ["HgCdTe₂'s bare levels, and so the dipole, are those of its partly filled plane, and may be far from a real surface's. So may the line-up, where the crystals hardly bond.", "Alone, the slab of HgCdTe₂ has rearranged, moving an atom of Hg by 1.4 Å. Its bare levels are that slab's, and the work is measured against it."]}, "run_times": ["structure search with the learned potential PET-MAD and D3 (56 atoms): 119 s on 16 vCPUs (AMD EPYC).", "r²SCAN+rVV10 potentials and edges of a bulk crystal in our DFT code, 2 runs (2 to 4 atoms): 4 to 7 s each on 16 vCPUs (AMD EPYC, Intel Xeon).", "HSE06 band edges of a bulk crystal in our DFT code, 2 runs (2 to 4 atoms): 6 to 8 s each on 16 vCPUs (AMD EPYC).", "r²SCAN+rVV10 relaxation of a slab in our DFT code, 3 runs (24 to 56 atoms): 42 to 357 s each on 16 vCPUs (Intel Xeon).", "r²SCAN+rVV10 single point of a slab in our DFT code, 3 runs (24 to 56 atoms): 44 to 120 s each on 16 vCPUs (Intel Xeon)."]}